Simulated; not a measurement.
{"formula": "Cu4GeP10", "space_group": "R3m", "property": "band gap", "method": {"name": "HSE06, without phonons or spin–orbit coupling, but for the values that name the coupling", "program": "dft", "known_error": "In our tests on 80 compounds of Cu or Ag, HSE06 missed the measured gap by 0.35 eV on average, and was usually too narrow."}, "notes": ["Coordinates of k are in the reciprocal axes of the conventional cell."], "values": {"band_gap_eV": 0.71, "gap_type": "indirect", "valence_top_at": "Γ", "conduction_bottom_at": "zone-boundary point k = (0, 0, 1.5)", "least_direct_gap_eV": 1.44, "least_direct_gap_at": "zone-boundary point k = (0, 0, 1.5)", "band_gap_with_spin_orbit_eV": 0.71}, "structure": {"cell": {"a": 7.232, "c": 17.896}, "sites": [["Cu", "3a", 0, 0, 0], ["Cu", "9b", 0.1588, 0.8412, 0.2094], ["Ge", "3a", 0, 0, 0.4124], ["P", "3a", 0, 0, 0.8737], ["P", "9b", 0.1629, 0.8371, 0.8326], ["P", "9b", 0.1657, 0.8343, 0.711], ["P", "9b", 0.1704, 0.8296, 0.3331]], "relaxed_in": "r²SCAN", "starting_structure": "a guess, made by putting other elements into another crystal's structure, and relaxing or resizing it with learned potentials"}, "ground_state": {"method": "r²SCAN", "program": "dft", "energy_above_hull_meV_per_atom": 24, "band_gap_eV": 0.24, "magnetic_order": "none"}, "notes_on_the_results": {"notes": ["Spin–orbit coupling doesn't change the gap in r²SCAN on this structure, and so is taken not to change HSE06's."]}, "run_times": {"this_property": ["HSE06 single point with band energies (15 atoms, 4×4×4 k-mesh, bands at 1 k-point): 29 s on 16 vCPUs (AMD EPYC).", "r²SCAN+SOC single point with band energies (15 atoms, 4×4×4 k-mesh, with a search for the band edges over many further k-points): 39 s on 16 vCPUs (AMD EPYC).", "Together these used 18 vCPU-minutes.", "Of these, the runs added for a study of the band edges with spin–orbit coupling (methods run: r²SCAN+SOC) used 10 vCPU-minutes.", "A calculation may also rest on runs that weren't added for it."]}}